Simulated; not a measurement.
{"series": "Ions by the loss of X from ZrF2X, in the gas", "what_changes": "the ligand X", "about": "These values are gathered from the members' own records, and the series may have further members that aren't given here. A pair of members is compared in the methods that have both. The methods disagree on it if two put it in opposite orders, each by more than any stated margin, and it's otherwise too close to tell if one is within that margin. Signs are counted likewise. A percentage is null where the mean size is within the margin. Agreement between methods doesn't show that they're right.", "quantities": [{"quantity": "the threshold at 0 K of dissociative attachment, with the electron on what is lost, in eV", "methods_and_checks": ["A threshold is the least energy that an electron has to bring for the parts at rest, with no barrier or resonance calculated, and a negative one means that the step gives out energy. Single points in PySCF, in a triple-zeta basis with diffuse functions (quadruple zeta for CCSD(T)), on ωB97X-D3(BJ) structures, with a shared spin–orbit shift and, unless the value is vertical, zero-point energy. A member may never have been made. Each ion has the lowest form that any start reached. Other isomers weren't searched for, and may lie lower. Thresholds of attachment aren't checked against measurements."], "members": [{"member": "e⁻ + ZrCpF2 → ZrF2 + Cp⁻ (X = Cp)", "note": "The singlet of ZrF2 lies too close to its triplet to be sure of its spin.", "ωB97M-V": 2.91, "PBE0-D3(BJ)": 2.85, "r²SCAN-D4": 2.78, "B2GP-PLYP-D3(BJ)": 2.97, "CCSD(T)": 2.95}, {"member": "e⁻ + ZrHF2 → ZrF2 + H⁻ (X = H)", "note": "The singlet of ZrF2 lies too close to its triplet to be sure of its spin.", "ωB97M-V": 2.5, "PBE0-D3(BJ)": 2.5, "r²SCAN-D4": 2.44, "B2GP-PLYP-D3(BJ)": 2.66, "CCSD(T)": 2.53}, {"member": "e⁻ + ZrMeF2 → ZrF2 + CH3⁻ (X = Me)", "note": "The singlet of ZrF2 lies too close to its triplet to be sure of its spin.", "ωB97M-V": 3.2, "PBE0-D3(BJ)": 3.22, "r²SCAN-D4": 3.16, "B2GP-PLYP-D3(BJ)": 3.24, "CCSD(T)": 3.17}, {"member": "e⁻ + ZrF3 → ZrF2 + F⁻ (X = F)", "note": "The singlet of ZrF2 lies too close to its triplet to be sure of its spin.", "ωB97M-V": 3.6, "PBE0-D3(BJ)": 3.55, "r²SCAN-D4": 3.62, "B2GP-PLYP-D3(BJ)": 3.58, "CCSD(T)": 3.63}, {"member": "e⁻ + ZrF2Cl → ZrF2 + Cl⁻ (X = Cl)", "note": "The singlet of ZrF2 lies too close to its triplet to be sure of its spin.", "ωB97M-V": 1.81, "PBE0-D3(BJ)": 1.8, "r²SCAN-D4": 1.81, "B2GP-PLYP-D3(BJ)": 1.89, "CCSD(T)": 1.87}, {"member": "e⁻ + ZrF2(NH2) → ZrF2 + NH2⁻ (X = NH2, amido)", "note": "The singlet of ZrF2 lies too close to its triplet to be sure of its spin.", "ωB97M-V": 3.95, "PBE0-D3(BJ)": 3.97, "r²SCAN-D4": 3.93, "B2GP-PLYP-D3(BJ)": 3.98, "CCSD(T)": 3.93}, {"member": "e⁻ + ZrF2(NMe2) → ZrF2 + NMe2⁻ (X = NMe2, dimethylamido)", "note": "The singlet of ZrF2 lies too close to its triplet to be sure of its spin.", "ωB97M-V": 3.65, "PBE0-D3(BJ)": 3.64, "r²SCAN-D4": 3.58, "B2GP-PLYP-D3(BJ)": 3.79, "CCSD(T)": 3.75}, {"member": "e⁻ + ZrF2(OH) → ZrF2 + OH⁻ (X = OH, hydroxo)", "note": "The singlet of ZrF2 lies too close to its triplet to be sure of its spin.", "ωB97M-V": 4.05, "PBE0-D3(BJ)": 4.02, "r²SCAN-D4": 4.01, "B2GP-PLYP-D3(BJ)": 4.05, "CCSD(T)": 4.04}], "agreement": {"margin": 0.05, "all methods": {"on_each_member's_sign": {"agree": 8, "disagree": 0}, "on_each_pair's_order": {"agree": 26, "disagree": 0, "too_close_to_tell": 2}}, "PBE0-D3(BJ) against ωB97M-V": {"on_each_member's_sign": {"agree": 8, "disagree": 0}, "on_each_pair's_order": {"agree": 26, "disagree": 0, "too_close_to_tell": 2}, "mean_difference": -0.015, "mean_absolute_difference_as_percent_of_the_mean_size": 0.8, "mean_absolute_difference_in_changes_between_members_as_percent_of_their_mean_size": 3.9}, "r²SCAN-D4 against ωB97M-V": {"on_each_member's_sign": {"agree": 8, "disagree": 0}, "on_each_pair's_order": {"agree": 27, "disagree": 0, "too_close_to_tell": 1}, "mean_difference": -0.0425, "mean_absolute_difference_as_percent_of_the_mean_size": 1.5, "mean_absolute_difference_in_changes_between_members_as_percent_of_their_mean_size": 5.9}, "B2GP-PLYP-D3(BJ) against ωB97M-V": {"on_each_member's_sign": {"agree": 8, "disagree": 0}, "on_each_pair's_order": {"agree": 27, "disagree": 0, "too_close_to_tell": 1}, "mean_difference": 0.0612, "mean_absolute_difference_as_percent_of_the_mean_size": 2.1, "mean_absolute_difference_in_changes_between_members_as_percent_of_their_mean_size": 8.3}, "CCSD(T) against ωB97M-V": {"on_each_member's_sign": {"agree": 8, "disagree": 0}, "on_each_pair's_order": {"agree": 27, "disagree": 0, "too_close_to_tell": 1}, "mean_difference": 0.025, "mean_absolute_difference_as_percent_of_the_mean_size": 1.2, "mean_absolute_difference_in_changes_between_members_as_percent_of_their_mean_size": 5.7}}}]}